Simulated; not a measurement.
{"formula": "Nb2NiS4", "space_group": "Pnnm", "property": "magnetic ground state among collinear orders", "method": {"name": "r²SCAN", "program": "dft", "known_error": "On metals of V to Ni other than oxides and halides in our tests, it told rightly whether a magnet has a net moment or is an antiferromagnet in 82 of 96, made strong magnets' net moments 14% too large on average, and gave moments to 13 of 22 that have no magnetic order. Its competing phases and elements may have used one too. Put on one zero, their energies agreed within 0.13 meV per atom in nine of ten, but about one magnetic run in fifty ended in another state."}, "notes": ["The moments are spins alone, and a site's is that within a sphere whose radius is about 0.4 of its atom's shortest bond.", "A label such as S1 counts that element's sites, in the structure's order.", "Plain r²SCAN's moments in the antiferromagnetic metals that we tested were about right where the measured ones are large, but 1 to 2 μB too high where those are about 2 μB or less. Plain r²SCAN also gives moments, small or large, to many metals that have no magnetic order."], "caution": "Some of these results are doubtful; see the notes after them.", "structure": {"cell": {"a": 5.78, "b": 11.955, "c": 3.369}, "sites": [["Ni", "2a", 0, 0, 0], ["Nb", "4g", 0.0048, 0.2529, 0], ["S", "4g", 0.3281, 0.8803, 0], ["S", "4g", 0.3294, 0.6184, 0]], "relaxed_in": "r²SCAN", "starting_structure": "a guess, made by putting other elements into another crystal's structure, and relaxing or resizing it with learned potentials"}, "values": {"magnetic_order": "antiferromagnetic", "kind_of_order_is_decided_in_this_method": true, "net_moment_μB_per_formula_unit": 0.0, "site_moments_μB": {"Ni": [1.15, -1.15], "S1": [0.04, -0.04], "S2": [0.07, -0.07]}, "list_of_orders": [{"order": "the ground state's order (spins opposed in none of the Ni–Ni pairs at 3.37 Å, all at 5.78 Å and half at 6.85 Å)", "energy_meV_per_magnetic_atom": -36}, {"order": "parallel spins", "energy_meV_per_magnetic_atom": 0}, {"order": "spins opposed in none of the Ni–Ni pairs at 3.37 Å, none at 5.78 Å and all at 6.85 Å", "energy_meV_per_magnetic_atom": 3.4}, {"order": "spins opposed in none of the Ni–Ni pairs at 3.37 Å, none at 5.78 Å and half at 6.85 Å", "energy_meV_per_magnetic_atom": 3.5}, {"order": "spins opposed in all of the Ni–Ni pairs at 3.37 Å, none at 5.78 Å and half at 6.85 Å", "energy_meV_per_magnetic_atom": 30}]}, "ground_state": {"method": "r²SCAN", "program": "dft", "energy_above_hull_meV_per_atom": 0}, "notes_on_the_results": {"notes": ["By their coarse meshes of k-points, the list's energies can be several meV off.", "Spins are parallel out to 3.37 Å, and opposed in all of the Ni–Ni pairs at 5.78 Å and in all at 6.69 Å. The spins form (100) layers 2.9 Å apart, two up and two down.", "This is the lowest state found from nine collinear starts. The list's distances and energies, per Ni, are from rougher runs with fewer k-points, on the structure relaxed from parallel spins. With the two compared states relaxed and with the full k-points, this state lies 37 meV per Ni below parallel spins. The list leaves out further states, from +9.3 up.", "The ground state's bands, in r²SCAN, touch or overlap only slightly, and that functional can close a real gap."]}}